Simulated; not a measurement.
{"series": "Ordered monolayers: R = biphenyl-4-yl; bare Ag(111); 3.97 molecules per nm²", "what_changes": "the head", "about": "These values are gathered from the members' own records, and the series may have further members that aren't given here. A pair of members is compared in the methods that have both. The methods disagree on it if two put it in opposite orders, each by more than any stated margin, and it's otherwise too close to tell if one is within that margin. Signs are counted likewise. A percentage is null where the mean size is within the margin. Agreement between methods doesn't show that they're right.", "quantities": [{"quantity": "the energy of the equation, per molecule, in eV", "methods_and_checks": ["Plane-wave PAW DFT in VASP 6.6.1, at 0 K with no vibrations. rev-vdW-DF2 relaxed the structures, and r²SCAN+rVV10, optB88-vdW and BEEF-vdW are single points on those. These calculations missed our marks against measured monolayers, as their changes of work function are off by 69 to 87%, mostly too negative, and their energies are unchecked. A second, harder search of 55 random layers found a packing over 0.1 eV lower for 3 of them, by up to 0.3 eV (16%). It moved their changes of work function, which depend strongly on the packing, by about 0.14 eV (12%) on average, and by up to 1.6 eV."], "members": [{"member": "R–COOH → RCOO* + ½ H₂", "rev-vdW-DF2": -0.88, "r²SCAN+rVV10": -1.13, "optB88-vdW": -1.25, "BEEF-vdW": -0.57}, {"member": "R–PO(OH)₂ → RPO₃H* + ½ H₂", "rev-vdW-DF2": -1.72, "r²SCAN+rVV10": -2.05, "optB88-vdW": -2.13, "BEEF-vdW": -1.13}, {"member": "R–SH → RS* + ½ H₂", "rev-vdW-DF2": -1.36, "r²SCAN+rVV10": -1.57, "optB88-vdW": -1.64, "BEEF-vdW": -0.78}], "agreement": {"margin": 0.1, "all methods": {"on_each_member's_sign": {"agree": 3, "disagree": 0}, "on_each_pair's_order": {"agree": 3, "disagree": 0}}, "r²SCAN+rVV10 against rev-vdW-DF2": {"on_each_member's_sign": {"agree": 3, "disagree": 0}, "on_each_pair's_order": {"agree": 3, "disagree": 0}, "mean_difference": -0.263, "mean_absolute_difference_as_percent_of_the_mean_size": 19.9, "mean_absolute_difference_in_changes_between_members_as_percent_of_their_mean_size": 14.3}, "optB88-vdW against rev-vdW-DF2": {"on_each_member's_sign": {"agree": 3, "disagree": 0}, "on_each_pair's_order": {"agree": 3, "disagree": 0}, "mean_difference": -0.353, "mean_absolute_difference_as_percent_of_the_mean_size": 26.8, "mean_absolute_difference_in_changes_between_members_as_percent_of_their_mean_size": 15.5}, "BEEF-vdW against rev-vdW-DF2": {"on_each_member's_sign": {"agree": 3, "disagree": 0}, "on_each_pair's_order": {"agree": 3, "disagree": 0}, "mean_difference": 0.493, "mean_absolute_difference_as_percent_of_the_mean_size": 37.4, "mean_absolute_difference_in_changes_between_members_as_percent_of_their_mean_size": 33.3}}}, {"quantity": "the change of work function, in eV", "methods_and_checks": ["Plane-wave PAW DFT in VASP 6.6.1, at 0 K with no vibrations. rev-vdW-DF2 relaxed the structures, and r²SCAN+rVV10, optB88-vdW and BEEF-vdW are single points on those. These calculations missed our marks against measured monolayers, as their changes of work function are off by 69 to 87%, mostly too negative, and their energies are unchecked. A second, harder search of 55 random layers found a packing over 0.1 eV lower for 3 of them, by up to 0.3 eV (16%). It moved their changes of work function, which depend strongly on the packing, by about 0.14 eV (12%) on average, and by up to 1.6 eV."], "members": [{"member": "R–COOH → RCOO* + ½ H₂", "rev-vdW-DF2": -0.72, "r²SCAN+rVV10": -0.67, "optB88-vdW": -0.72, "BEEF-vdW": -0.5}, {"member": "R–PO(OH)₂ → RPO₃H* + ½ H₂", "rev-vdW-DF2": -0.66, "r²SCAN+rVV10": -0.62, "optB88-vdW": -0.63, "BEEF-vdW": -0.45}, {"member": "R–SH → RS* + ½ H₂", "rev-vdW-DF2": -0.64, "r²SCAN+rVV10": -0.54, "optB88-vdW": -0.58, "BEEF-vdW": -0.4}], "agreement": {"margin": 0.3, "all methods": {"on_each_member's_sign": {"agree": 3, "disagree": 0}, "on_each_pair's_order": {"agree": 0, "disagree": 0, "too_close_to_tell": 3}}, "r²SCAN+rVV10 against rev-vdW-DF2": {"on_each_member's_sign": {"agree": 3, "disagree": 0}, "on_each_pair's_order": {"agree": 0, "disagree": 0, "too_close_to_tell": 3}, "mean_difference": 0.0633, "mean_absolute_difference_as_percent_of_the_mean_size": 9.4, "mean_absolute_difference_in_changes_between_members_as_percent_of_their_mean_size": null}, "optB88-vdW against rev-vdW-DF2": {"on_each_member's_sign": {"agree": 3, "disagree": 0}, "on_each_pair's_order": {"agree": 0, "disagree": 0, "too_close_to_tell": 3}, "mean_difference": 0.03, "mean_absolute_difference_as_percent_of_the_mean_size": 4.5, "mean_absolute_difference_in_changes_between_members_as_percent_of_their_mean_size": null}, "BEEF-vdW against rev-vdW-DF2": {"on_each_member's_sign": {"agree": 3, "disagree": 0}, "on_each_pair's_order": {"agree": 0, "disagree": 0, "too_close_to_tell": 3}, "mean_difference": 0.223, "mean_absolute_difference_as_percent_of_the_mean_size": 33.2, "mean_absolute_difference_in_changes_between_members_as_percent_of_their_mean_size": null}}}]}